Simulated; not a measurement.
{"series": "Thermal ALD from Cu(acac)2 and AlH3(N(CH3)3)", "what_changes": "the film or its face", "about": "These values are gathered from the members' own records, and the series may have further members that aren't given here. A pair of members is compared in the methods that have both. The methods disagree on it if two put it in opposite orders, each by more than any stated margin, and it's otherwise too close to tell if one is within that margin. Signs are counted likewise. A percentage is null where the mean size is within the margin. Agreement between methods doesn't show that they're right.", "quantities": [{"quantity": "the lowest temperature at which the precursor by itself goes on depositing its metal, or a carbide, nitride, oxide or phosphide of it, in K", "methods_and_checks": ["Our own mean-field simulations of thermal ALD on one face of the film, every 25 °C from 50 to 650 °C, with rate constants from plane-wave DFT: rev-vdW-DF2's structures and vibrations, and each functional's single points. Doses are 10 Pa of the precursor for 2 s and 100 Pa of each co-reactant for 10 s. optB88-vdW is close kin to rev-vdW-DF2, and RPBE has no dispersion, which can give a molecule a false barrier to landing. The model has only the film's own surface and buries free carbon only where a quantity says so, so it can miss the decomposition that ends a real window. It assumes that by-products never return, so that an uphill cycle can run, that a dose of Si or B limits itself, and that just one layer of a compound film can react in a cycle, and mixes freely. It also assumes that H and a co-reactant's own species don't crowd the precursor's, though in DFT's layers they do. Many windows rest on that, so a note gives rev-vdW-DF2's value with shared crowding where it differs. Each cycle has its own list of steps, whose choice can change a carbon-bearing precursor's growth hundreds of times, and decide whether there is any. A full layer can jam, since a step's products need their whole size in it, which can give a false lack of growth. Growth can be very sensitive to those sizes: making one residue 7% smaller cut one cycle's a hundredfold, and giving fragments that differ only in H their own sizes, in place of one, moved some onsets by over 200 K, in several functionals alike. Growth counts as the film's where it's near its composition, the precursor doesn't go on depositing with its residues, and no one foreign solid stays favoured, with over one atom a nm² of its foreign elements on the face, through all the doses (in unlimited growth, the precursor's) of the last cycle, or of most of the last ones where they swing. One usually is after some dose, so a real film may be impure. Growth doesn't count as self-limited where a longer dose of the precursor, or of a co-reactant with Al or Zn, was found to raise the deposit steeply, to several layers. All four functionals put every checked deposition from a halide, a carbonyl or RuO4 too far uphill, by about half of its enthalpy's mean size, so a lack of growth, or etching, may be false even where they agree. This model missed our pass mark against published processes (70% of each outcome right, and temperatures within 50 K, better than guessing their median and 75% in order). So did an earlier version, whose cases guided its changes. It ran at its own doses, on flat faces, and is fitted to no case, but wasn't built blind to any. Growth counted, self-limited or not, at any temperature that the paper tried, unless one foreign solid stayed favoured. The figures are rev-vdW-DF2's. Its new cases are too few for a pass. Of 6 processes that grew the metal, it grew it in 3, but all of those are just old cases with one more dose. In 6 that grew an oxide or a nitride, it grew no metal, but nothing else either. For 7 precursors, its temperatures of decomposition were a mean 219 K from the published ones (42% of the absolute temperature; +162 K with its sign), or 120 K (23%; +40 K) if their carbon can become graphite, against 85 K for guessing their median. Many of the published ones are only upper bounds, and one is disputed. On the old cases, which are no test of the changes, it grew the metal in 19 of the 24 that did (RPBE in 4, and rev-vdW-DF2 in 2 if every adsorbate crowds every other), and wrongly in 3 of the 11 that didn't. It was off by 78 K (16%; +58 K) in 18 lowest reported temperatures of growth, against 47 K for guessing, and by 267 K (50%; +255 K) in 8 of decomposition, or 126 K (24%; +37 K) with graphite, against 86 K. Temperatures outside 50 to 650 °C count as those ends, and without graphite 9 of the 15 precursors didn't decompose below 650 °C. Most of the processes that grew the metal burn the ligands of Ru, Rh or Ir, and none confirms the model's growth from a chloride, or of a silicide or an aluminide. The model also missed our pass mark on published processes for Co, Cu, Ni, Pt, W and four nitrides, with no silicide or aluminide among them. They were listed beforehand, but the model was then changed after runs on closely related cycles, and a few weren't calculated. In rev-vdW-DF2 it grew the metal in 13 of 15 that did (7 if every adsorbate crowds every other, and 4 in RPBE), though two of those were only a Cu precursor's own decomposition. The count stayed at 13 until more of nitrogen's steps were added, which made it 14, but that came after these results had been seen, so the gain is no test. It grew the metal in just 2 of 12 more that had been set aside as poorer tests. It grew a conducting nitride in 2 of 10 that did, and only from 450 °C. Of 28 that gave an oxide, another nitride or nothing, it wrongly grew the conductor in 11 (4 with that crowding), and nothing in 14. With O₂ or O₃ as the only co-reactant, all 12 processes of Co, Cu, Ni and W really gave oxides, but it gave the metal in 7. It was off by a mean 122 K (23% of the absolute temperature; +89 K with its sign) in 11 lowest reported temperatures of growth, most of all on the nitrides, against 79 K for guessing their median. In 11 temperatures of decomposition, many only bounds and none on Cu or Ni, it was off by 264 K (51%; +264 K), or 135 K (26%; +84 K) with graphite, against 66 K. Those figures count as 650 °C the 2 that didn't grow below that, and the 7 that didn't decompose (1 with graphite)."], "members": [{"member": "Cu(111)", "note": "No temperature can be given in RPBE. With shared crowding, none. As the precursor lands, a ligand already lets go of much of its hold on the metal, so its binding includes that, and its first barriers aren't those of the whole molecule. Whether a search finds such a form is partly chance, and can make similar precursors' binding differ by over 2 eV. The precursor's carbon has no sink in the model's main runs, so any that stays shuts the face, and limits the growth by assumption. A lack of deposition by the precursor alone, or a window's upper end, is therefore no sign that it's stable. In the other limit, if its carbon can also become graphite with no barrier, which may be too easy, the precursor alone first goes on depositing at 450 °C in rev-vdW-DF2. Only bare C atoms and chains become graphite, so any other fragments can jam the face, and delay that by over 100 K.", "rev-vdW-DF2": 923.0, "r²SCAN+rVV10": 923.0, "optB88-vdW": 923.0}, {"member": "η₂-CuAl(001)", "note": "No temperature can be given in rev-vdW-DF2, r²SCAN+rVV10 and optB88-vdW. Any metal from the precursor by itself grows at this compound face's rates, though it would soon cover the face, so such growth may be false. As the precursor lands, a ligand already lets go of much of its hold on the metal, so its binding includes that, and its first barriers aren't those of the whole molecule. Whether a search finds such a form is partly chance, and can make similar precursors' binding differ by over 2 eV. The precursor's carbon has no sink in the model's main runs, so any that stays shuts the face, and limits the growth by assumption. A lack of deposition by the precursor alone, or a window's upper end, is therefore no sign that it's stable. In the other limit, if its carbon can also become graphite with no barrier, which may be too easy, the precursor alone still stops up to 650 °C in rev-vdW-DF2. Other residues, or fragments that don't reach bare C, can still shut the face, so that is no sign of stability either. Near or below the simulated amounts of O*, DFT's layers rebuild the face or react, so their saturation is unsure, and a real face may go on reacting.", "RPBE": 923.0}, {"member": "θ-CuAl₂(001)", "note": "No temperature can be given in rev-vdW-DF2, r²SCAN+rVV10, optB88-vdW and RPBE. As the precursor lands, a ligand already lets go of much of its hold on the metal, so its binding includes that, and its first barriers aren't those of the whole molecule. Whether a search finds such a form is partly chance, and can make similar precursors' binding differ by over 2 eV. The precursor's carbon has no sink in the model's main runs, so any that stays shuts the face, and limits the growth by assumption. A lack of deposition by the precursor alone, or a window's upper end, is therefore no sign that it's stable. In the other limit, if its carbon can also become graphite with no barrier, which may be too easy, the precursor alone still stops up to 650 °C in rev-vdW-DF2. Other residues, or fragments that don't reach bare C, can still shut the face, so that is no sign of stability either. Near or below the simulated amounts of O*, DFT's layers rebuild the face or react, so their saturation is unsure, and a real face may go on reacting."}, {"member": "θ-CuAl₂(101)", "note": "No temperature can be given in r²SCAN+rVV10. With shared crowding, none. Any metal from the precursor by itself grows at this compound face's rates, though it would soon cover the face, so such growth may be false. As the precursor lands, a ligand already lets go of much of its hold on the metal, so its binding includes that, and its first barriers aren't those of the whole molecule. Whether a search finds such a form is partly chance, and can make similar precursors' binding differ by over 2 eV. The precursor's carbon has no sink in the model's main runs, so any that stays shuts the face, and limits the growth by assumption. A lack of deposition by the precursor alone, or a window's upper end, is therefore no sign that it's stable. In the other limit, if its carbon can also become graphite with no barrier, which may be too easy, the precursor alone still stops up to 650 °C in rev-vdW-DF2. Other residues, or fragments that don't reach bare C, can still shut the face, so that is no sign of stability either. Near or below the simulated amounts of O*, DFT's layers rebuild the face or react, so their saturation is unsure, and a real face may go on reacting.", "rev-vdW-DF2": 873.0, "optB88-vdW": 898.0, "RPBE": 873.0}], "agreement": {"margin": 25.0, "all methods but RPBE": {"on_each_member's_sign": {"agree": 2, "disagree": 0}, "on_each_pair's_order": {"agree": 0, "disagree": 0, "too_close_to_tell": 1}}, "all methods": {"on_each_member's_sign": {"agree": 2, "disagree": 0}, "on_each_pair's_order": {"agree": 0, "disagree": 0, "too_close_to_tell": 1}}, "optB88-vdW against rev-vdW-DF2": {"on_each_member's_sign": {"agree": 2, "disagree": 0}, "on_each_pair's_order": {"agree": 0, "disagree": 0, "too_close_to_tell": 1}, "mean_difference": 12.5, "mean_absolute_difference_as_percent_of_the_mean_size": 1.4, "mean_absolute_difference_in_changes_between_members_as_percent_of_their_mean_size": 50.0}}}, {"quantity": "the lowest temperature at which one dose of the precursor by itself leaves a C atom a nm² in broken ligands, in K", "methods_and_checks": ["Our own mean-field simulations of thermal ALD on one face of the film, every 25 °C from 50 to 650 °C, with rate constants from plane-wave DFT: rev-vdW-DF2's structures and vibrations, and each functional's single points. Doses are 10 Pa of the precursor for 2 s and 100 Pa of each co-reactant for 10 s. optB88-vdW is close kin to rev-vdW-DF2, and RPBE has no dispersion, which can give a molecule a false barrier to landing. The model has only the film's own surface and buries free carbon only where a quantity says so, so it can miss the decomposition that ends a real window. It assumes that by-products never return, so that an uphill cycle can run, that a dose of Si or B limits itself, and that just one layer of a compound film can react in a cycle, and mixes freely. It also assumes that H and a co-reactant's own species don't crowd the precursor's, though in DFT's layers they do. Many windows rest on that, so a note gives rev-vdW-DF2's value with shared crowding where it differs. Each cycle has its own list of steps, whose choice can change a carbon-bearing precursor's growth hundreds of times, and decide whether there is any. A full layer can jam, since a step's products need their whole size in it, which can give a false lack of growth. Growth can be very sensitive to those sizes: making one residue 7% smaller cut one cycle's a hundredfold, and giving fragments that differ only in H their own sizes, in place of one, moved some onsets by over 200 K, in several functionals alike. Growth counts as the film's where it's near its composition, the precursor doesn't go on depositing with its residues, and no one foreign solid stays favoured, with over one atom a nm² of its foreign elements on the face, through all the doses (in unlimited growth, the precursor's) of the last cycle, or of most of the last ones where they swing. One usually is after some dose, so a real film may be impure. Growth doesn't count as self-limited where a longer dose of the precursor, or of a co-reactant with Al or Zn, was found to raise the deposit steeply, to several layers. All four functionals put every checked deposition from a halide, a carbonyl or RuO4 too far uphill, by about half of its enthalpy's mean size, so a lack of growth, or etching, may be false even where they agree. This model missed our pass mark against published processes (70% of each outcome right, and temperatures within 50 K, better than guessing their median and 75% in order). So did an earlier version, whose cases guided its changes. It ran at its own doses, on flat faces, and is fitted to no case, but wasn't built blind to any. Growth counted, self-limited or not, at any temperature that the paper tried, unless one foreign solid stayed favoured. The figures are rev-vdW-DF2's. Its new cases are too few for a pass. Of 6 processes that grew the metal, it grew it in 3, but all of those are just old cases with one more dose. In 6 that grew an oxide or a nitride, it grew no metal, but nothing else either. For 7 precursors, its temperatures of decomposition were a mean 219 K from the published ones (42% of the absolute temperature; +162 K with its sign), or 120 K (23%; +40 K) if their carbon can become graphite, against 85 K for guessing their median. Many of the published ones are only upper bounds, and one is disputed. On the old cases, which are no test of the changes, it grew the metal in 19 of the 24 that did (RPBE in 4, and rev-vdW-DF2 in 2 if every adsorbate crowds every other), and wrongly in 3 of the 11 that didn't. It was off by 78 K (16%; +58 K) in 18 lowest reported temperatures of growth, against 47 K for guessing, and by 267 K (50%; +255 K) in 8 of decomposition, or 126 K (24%; +37 K) with graphite, against 86 K. Temperatures outside 50 to 650 °C count as those ends, and without graphite 9 of the 15 precursors didn't decompose below 650 °C. Most of the processes that grew the metal burn the ligands of Ru, Rh or Ir, and none confirms the model's growth from a chloride, or of a silicide or an aluminide. The model also missed our pass mark on published processes for Co, Cu, Ni, Pt, W and four nitrides, with no silicide or aluminide among them. They were listed beforehand, but the model was then changed after runs on closely related cycles, and a few weren't calculated. In rev-vdW-DF2 it grew the metal in 13 of 15 that did (7 if every adsorbate crowds every other, and 4 in RPBE), though two of those were only a Cu precursor's own decomposition. The count stayed at 13 until more of nitrogen's steps were added, which made it 14, but that came after these results had been seen, so the gain is no test. It grew the metal in just 2 of 12 more that had been set aside as poorer tests. It grew a conducting nitride in 2 of 10 that did, and only from 450 °C. Of 28 that gave an oxide, another nitride or nothing, it wrongly grew the conductor in 11 (4 with that crowding), and nothing in 14. With O₂ or O₃ as the only co-reactant, all 12 processes of Co, Cu, Ni and W really gave oxides, but it gave the metal in 7. It was off by a mean 122 K (23% of the absolute temperature; +89 K with its sign) in 11 lowest reported temperatures of growth, most of all on the nitrides, against 79 K for guessing their median. In 11 temperatures of decomposition, many only bounds and none on Cu or Ni, it was off by 264 K (51%; +264 K), or 135 K (26%; +84 K) with graphite, against 66 K. Those figures count as 650 °C the 2 that didn't grow below that, and the 7 that didn't decompose (1 with graphite)."], "members": [{"member": "Cu(111)", "note": "None up to 923 K in RPBE. Perhaps lower in r²SCAN+rVV10. As the precursor lands, a ligand already lets go of much of its hold on the metal, so its binding includes that, and its first barriers aren't those of the whole molecule. Whether a search finds such a form is partly chance, and can make similar precursors' binding differ by over 2 eV. The precursor's carbon has no sink in the model's main runs, so any that stays shuts the face, and limits the growth by assumption. A lack of deposition by the precursor alone, or a window's upper end, is therefore no sign that it's stable. In the other limit, if its carbon can also become graphite with no barrier, which may be too easy, the precursor alone first goes on depositing at 450 °C in rev-vdW-DF2. Only bare C atoms and chains become graphite, so any other fragments can jam the face, and delay that by over 100 K.", "rev-vdW-DF2": 398.0, "r²SCAN+rVV10": 323.0, "optB88-vdW": 448.0}, {"member": "η₂-CuAl(001)", "note": "Perhaps lower in rev-vdW-DF2, r²SCAN+rVV10, optB88-vdW and RPBE. Any metal from the precursor by itself grows at this compound face's rates, though it would soon cover the face, so such growth may be false. As the precursor lands, a ligand already lets go of much of its hold on the metal, so its binding includes that, and its first barriers aren't those of the whole molecule. Whether a search finds such a form is partly chance, and can make similar precursors' binding differ by over 2 eV. The precursor's carbon has no sink in the model's main runs, so any that stays shuts the face, and limits the growth by assumption. A lack of deposition by the precursor alone, or a window's upper end, is therefore no sign that it's stable. In the other limit, if its carbon can also become graphite with no barrier, which may be too easy, the precursor alone still stops up to 650 °C in rev-vdW-DF2. Other residues, or fragments that don't reach bare C, can still shut the face, so that is no sign of stability either. Near or below the simulated amounts of O*, DFT's layers rebuild the face or react, so their saturation is unsure, and a real face may go on reacting.", "rev-vdW-DF2": 323.0, "r²SCAN+rVV10": 323.0, "optB88-vdW": 323.0, "RPBE": 323.0}, {"member": "θ-CuAl₂(001)", "note": "Perhaps lower in rev-vdW-DF2, r²SCAN+rVV10, optB88-vdW and RPBE. As the precursor lands, a ligand already lets go of much of its hold on the metal, so its binding includes that, and its first barriers aren't those of the whole molecule. Whether a search finds such a form is partly chance, and can make similar precursors' binding differ by over 2 eV. The precursor's carbon has no sink in the model's main runs, so any that stays shuts the face, and limits the growth by assumption. A lack of deposition by the precursor alone, or a window's upper end, is therefore no sign that it's stable. In the other limit, if its carbon can also become graphite with no barrier, which may be too easy, the precursor alone still stops up to 650 °C in rev-vdW-DF2. Other residues, or fragments that don't reach bare C, can still shut the face, so that is no sign of stability either. Near or below the simulated amounts of O*, DFT's layers rebuild the face or react, so their saturation is unsure, and a real face may go on reacting.", "rev-vdW-DF2": 323.0, "r²SCAN+rVV10": 323.0, "optB88-vdW": 323.0, "RPBE": 323.0}, {"member": "θ-CuAl₂(101)", "note": "Perhaps lower in rev-vdW-DF2, r²SCAN+rVV10 and optB88-vdW. Any metal from the precursor by itself grows at this compound face's rates, though it would soon cover the face, so such growth may be false. As the precursor lands, a ligand already lets go of much of its hold on the metal, so its binding includes that, and its first barriers aren't those of the whole molecule. Whether a search finds such a form is partly chance, and can make similar precursors' binding differ by over 2 eV. The precursor's carbon has no sink in the model's main runs, so any that stays shuts the face, and limits the growth by assumption. A lack of deposition by the precursor alone, or a window's upper end, is therefore no sign that it's stable. In the other limit, if its carbon can also become graphite with no barrier, which may be too easy, the precursor alone still stops up to 650 °C in rev-vdW-DF2. Other residues, or fragments that don't reach bare C, can still shut the face, so that is no sign of stability either. Near or below the simulated amounts of O*, DFT's layers rebuild the face or react, so their saturation is unsure, and a real face may go on reacting.", "rev-vdW-DF2": 323.0, "r²SCAN+rVV10": 323.0, "optB88-vdW": 323.0, "RPBE": 373.0}], "agreement": {"margin": 25.0, "all methods but RPBE": {"on_each_member's_sign": {"agree": 4, "disagree": 0}, "on_each_pair's_order": {"agree": 0, "disagree": 0, "too_close_to_tell": 6}}, "all methods": {"on_each_member's_sign": {"agree": 4, "disagree": 0}, "on_each_pair's_order": {"agree": 0, "disagree": 0, "too_close_to_tell": 6}}, "r²SCAN+rVV10 against rev-vdW-DF2": {"on_each_member's_sign": {"agree": 4, "disagree": 0}, "on_each_pair's_order": {"agree": 0, "disagree": 0, "too_close_to_tell": 6}, "mean_difference": -18.8, "mean_absolute_difference_as_percent_of_the_mean_size": 5.5, "mean_absolute_difference_in_changes_between_members_as_percent_of_their_mean_size": 100.0}, "optB88-vdW against rev-vdW-DF2": {"on_each_member's_sign": {"agree": 4, "disagree": 0}, "on_each_pair's_order": {"agree": 3, "disagree": 0, "too_close_to_tell": 3}, "mean_difference": 12.5, "mean_absolute_difference_as_percent_of_the_mean_size": 3.7, "mean_absolute_difference_in_changes_between_members_as_percent_of_their_mean_size": 66.7}, "RPBE against rev-vdW-DF2": {"on_each_member's_sign": {"agree": 3, "disagree": 0}, "on_each_pair's_order": {"agree": 0, "disagree": 0, "too_close_to_tell": 3}, "mean_difference": 16.7, "mean_absolute_difference_as_percent_of_the_mean_size": 5.2, "mean_absolute_difference_in_changes_between_members_as_percent_of_their_mean_size": null}}}, {"quantity": "the width of the film's window of self-limited growth up to 400 °C, in K (25 for each temperature in it)", "methods_and_checks": ["Our own mean-field simulations of thermal ALD on one face of the film, every 25 °C from 50 to 650 °C, with rate constants from plane-wave DFT: rev-vdW-DF2's structures and vibrations, and each functional's single points. Doses are 10 Pa of the precursor for 2 s and 100 Pa of each co-reactant for 10 s. optB88-vdW is close kin to rev-vdW-DF2, and RPBE has no dispersion, which can give a molecule a false barrier to landing. The model has only the film's own surface and buries free carbon only where a quantity says so, so it can miss the decomposition that ends a real window. It assumes that by-products never return, so that an uphill cycle can run, that a dose of Si or B limits itself, and that just one layer of a compound film can react in a cycle, and mixes freely. It also assumes that H and a co-reactant's own species don't crowd the precursor's, though in DFT's layers they do. Many windows rest on that, so a note gives rev-vdW-DF2's value with shared crowding where it differs. Each cycle has its own list of steps, whose choice can change a carbon-bearing precursor's growth hundreds of times, and decide whether there is any. A full layer can jam, since a step's products need their whole size in it, which can give a false lack of growth. Growth can be very sensitive to those sizes: making one residue 7% smaller cut one cycle's a hundredfold, and giving fragments that differ only in H their own sizes, in place of one, moved some onsets by over 200 K, in several functionals alike. Growth counts as the film's where it's near its composition, the precursor doesn't go on depositing with its residues, and no one foreign solid stays favoured, with over one atom a nm² of its foreign elements on the face, through all the doses (in unlimited growth, the precursor's) of the last cycle, or of most of the last ones where they swing. One usually is after some dose, so a real film may be impure. Growth doesn't count as self-limited where a longer dose of the precursor, or of a co-reactant with Al or Zn, was found to raise the deposit steeply, to several layers. All four functionals put every checked deposition from a halide, a carbonyl or RuO4 too far uphill, by about half of its enthalpy's mean size, so a lack of growth, or etching, may be false even where they agree. This model missed our pass mark against published processes (70% of each outcome right, and temperatures within 50 K, better than guessing their median and 75% in order). So did an earlier version, whose cases guided its changes. It ran at its own doses, on flat faces, and is fitted to no case, but wasn't built blind to any. Growth counted, self-limited or not, at any temperature that the paper tried, unless one foreign solid stayed favoured. The figures are rev-vdW-DF2's. Its new cases are too few for a pass. Of 6 processes that grew the metal, it grew it in 3, but all of those are just old cases with one more dose. In 6 that grew an oxide or a nitride, it grew no metal, but nothing else either. For 7 precursors, its temperatures of decomposition were a mean 219 K from the published ones (42% of the absolute temperature; +162 K with its sign), or 120 K (23%; +40 K) if their carbon can become graphite, against 85 K for guessing their median. Many of the published ones are only upper bounds, and one is disputed. On the old cases, which are no test of the changes, it grew the metal in 19 of the 24 that did (RPBE in 4, and rev-vdW-DF2 in 2 if every adsorbate crowds every other), and wrongly in 3 of the 11 that didn't. It was off by 78 K (16%; +58 K) in 18 lowest reported temperatures of growth, against 47 K for guessing, and by 267 K (50%; +255 K) in 8 of decomposition, or 126 K (24%; +37 K) with graphite, against 86 K. Temperatures outside 50 to 650 °C count as those ends, and without graphite 9 of the 15 precursors didn't decompose below 650 °C. Most of the processes that grew the metal burn the ligands of Ru, Rh or Ir, and none confirms the model's growth from a chloride, or of a silicide or an aluminide. The model also missed our pass mark on published processes for Co, Cu, Ni, Pt, W and four nitrides, with no silicide or aluminide among them. They were listed beforehand, but the model was then changed after runs on closely related cycles, and a few weren't calculated. In rev-vdW-DF2 it grew the metal in 13 of 15 that did (7 if every adsorbate crowds every other, and 4 in RPBE), though two of those were only a Cu precursor's own decomposition. The count stayed at 13 until more of nitrogen's steps were added, which made it 14, but that came after these results had been seen, so the gain is no test. It grew the metal in just 2 of 12 more that had been set aside as poorer tests. It grew a conducting nitride in 2 of 10 that did, and only from 450 °C. Of 28 that gave an oxide, another nitride or nothing, it wrongly grew the conductor in 11 (4 with that crowding), and nothing in 14. With O₂ or O₃ as the only co-reactant, all 12 processes of Co, Cu, Ni and W really gave oxides, but it gave the metal in 7. It was off by a mean 122 K (23% of the absolute temperature; +89 K with its sign) in 11 lowest reported temperatures of growth, most of all on the nitrides, against 79 K for guessing their median. In 11 temperatures of decomposition, many only bounds and none on Cu or Ni, it was off by 264 K (51%; +264 K), or 135 K (26%; +84 K) with graphite, against 66 K. Those figures count as 650 °C the 2 that didn't grow below that, and the 7 that didn't decompose (1 with graphite)."], "members": [{"member": "Cu(111)", "note": "As the precursor lands, a ligand already lets go of much of its hold on the metal, so its binding includes that, and its first barriers aren't those of the whole molecule. Whether a search finds such a form is partly chance, and can make similar precursors' binding differ by over 2 eV. The precursor's carbon has no sink in the model's main runs, so any that stays shuts the face, and limits the growth by assumption. A lack of deposition by the precursor alone, or a window's upper end, is therefore no sign that it's stable. In the other limit, if its carbon can also become graphite with no barrier, which may be too easy, the precursor alone first goes on depositing at 450 °C in rev-vdW-DF2. Only bare C atoms and chains become graphite, so any other fragments can jam the face, and delay that by over 100 K.", "rev-vdW-DF2": 0.0, "r²SCAN+rVV10": 0.0, "optB88-vdW": 0.0, "RPBE": 0.0}, {"member": "η₂-CuAl(001)", "note": "Any metal from the precursor by itself grows at this compound face's rates, though it would soon cover the face, so such growth may be false. As the precursor lands, a ligand already lets go of much of its hold on the metal, so its binding includes that, and its first barriers aren't those of the whole molecule. Whether a search finds such a form is partly chance, and can make similar precursors' binding differ by over 2 eV. The precursor's carbon has no sink in the model's main runs, so any that stays shuts the face, and limits the growth by assumption. A lack of deposition by the precursor alone, or a window's upper end, is therefore no sign that it's stable. In the other limit, if its carbon can also become graphite with no barrier, which may be too easy, the precursor alone still stops up to 650 °C in rev-vdW-DF2. Other residues, or fragments that don't reach bare C, can still shut the face, so that is no sign of stability either. Near or below the simulated amounts of O*, DFT's layers rebuild the face or react, so their saturation is unsure, and a real face may go on reacting.", "rev-vdW-DF2": 0.0, "r²SCAN+rVV10": 0.0, "optB88-vdW": 0.0, "RPBE": 0.0}, {"member": "θ-CuAl₂(001)", "note": "As the precursor lands, a ligand already lets go of much of its hold on the metal, so its binding includes that, and its first barriers aren't those of the whole molecule. Whether a search finds such a form is partly chance, and can make similar precursors' binding differ by over 2 eV. The precursor's carbon has no sink in the model's main runs, so any that stays shuts the face, and limits the growth by assumption. A lack of deposition by the precursor alone, or a window's upper end, is therefore no sign that it's stable. In the other limit, if its carbon can also become graphite with no barrier, which may be too easy, the precursor alone still stops up to 650 °C in rev-vdW-DF2. Other residues, or fragments that don't reach bare C, can still shut the face, so that is no sign of stability either. Near or below the simulated amounts of O*, DFT's layers rebuild the face or react, so their saturation is unsure, and a real face may go on reacting.", "rev-vdW-DF2": 0.0, "r²SCAN+rVV10": 0.0, "optB88-vdW": 0.0, "RPBE": 0.0}, {"member": "θ-CuAl₂(101)", "note": "Any metal from the precursor by itself grows at this compound face's rates, though it would soon cover the face, so such growth may be false. As the precursor lands, a ligand already lets go of much of its hold on the metal, so its binding includes that, and its first barriers aren't those of the whole molecule. Whether a search finds such a form is partly chance, and can make similar precursors' binding differ by over 2 eV. The precursor's carbon has no sink in the model's main runs, so any that stays shuts the face, and limits the growth by assumption. A lack of deposition by the precursor alone, or a window's upper end, is therefore no sign that it's stable. In the other limit, if its carbon can also become graphite with no barrier, which may be too easy, the precursor alone still stops up to 650 °C in rev-vdW-DF2. Other residues, or fragments that don't reach bare C, can still shut the face, so that is no sign of stability either. Near or below the simulated amounts of O*, DFT's layers rebuild the face or react, so their saturation is unsure, and a real face may go on reacting.", "rev-vdW-DF2": 0.0, "r²SCAN+rVV10": 0.0, "optB88-vdW": 0.0, "RPBE": 0.0}], "agreement": {"margin": 25.0, "all methods but RPBE": {"on_each_member's_sign": {"agree": 0, "disagree": 0, "too_close_to_tell": 4}, "on_each_pair's_order": {"agree": 0, "disagree": 0, "too_close_to_tell": 6}}, "all methods": {"on_each_member's_sign": {"agree": 0, "disagree": 0, "too_close_to_tell": 4}, "on_each_pair's_order": {"agree": 0, "disagree": 0, "too_close_to_tell": 6}}, "r²SCAN+rVV10 against rev-vdW-DF2": {"on_each_member's_sign": {"agree": 0, "disagree": 0, "too_close_to_tell": 4}, "on_each_pair's_order": {"agree": 0, "disagree": 0, "too_close_to_tell": 6}, "mean_difference": 0.0, "mean_absolute_difference_as_percent_of_the_mean_size": null, "mean_absolute_difference_in_changes_between_members_as_percent_of_their_mean_size": null}, "optB88-vdW against rev-vdW-DF2": {"on_each_member's_sign": {"agree": 0, "disagree": 0, "too_close_to_tell": 4}, "on_each_pair's_order": {"agree": 0, "disagree": 0, "too_close_to_tell": 6}, "mean_difference": 0.0, "mean_absolute_difference_as_percent_of_the_mean_size": null, "mean_absolute_difference_in_changes_between_members_as_percent_of_their_mean_size": null}, "RPBE against rev-vdW-DF2": {"on_each_member's_sign": {"agree": 0, "disagree": 0, "too_close_to_tell": 4}, "on_each_pair's_order": {"agree": 0, "disagree": 0, "too_close_to_tell": 6}, "mean_difference": 0.0, "mean_absolute_difference_as_percent_of_the_mean_size": null, "mean_absolute_difference_in_changes_between_members_as_percent_of_their_mean_size": null}}}]}